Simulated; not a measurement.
{"reaction": "Rh(EtCp)(cod) + OH → Rh(cyclo[CH2CH2CHCHCH2CHCHCH])(EtCp) + H2O", "what": "Abstraction in the gas: OH takes H from C.", "abbreviations": {"EtCp": "ethylcyclopentadienyl, C7H9", "cod": "1,5-cyclooctadiene, C8H12"}, "about": "One reaction of two uncharged molecules in the gas. The first is a precursor for atomic layer or chemical vapour deposition, a fragment of one or the product of its earlier exchanges, and the other a co-reactant, etchant, by-product or radical that it may meet. Such reactions run where doses overlap, and are only analogues of those on a surface. The reaction was listed by rule, so the same pair may react faster in another way, and its molecules may never have been made. Each is taken as a monomer, though some, such as BH3 and many of Al's, dimerise. Formulas show which atoms are joined, and no multiple bonds.", "method": {"program": "PySCF 2.15.1, in Gaussian basis sets with density fitting. Elements beyond Kr have scalar-relativistic core potentials, and lighter ones no relativity.", "search": "The learned potential OrbMol-v2 searched each molecule's shapes, conformers and spins. It sought the path from random guesses with the bonds half made, and by drawing the free molecules together, and followed each saddle down on both sides. Isomers of one complex are taken to interconvert freely.", "structures": "The lowest few forms of each molecule and the lowest path's saddles were relaxed in ωB97X-D3(BJ), in def2-TZVP with def2-SVP on C and H. So were that path's intermediates, and the reactants' complex and the deepest one where the potential binds them by over 34 kJ/mol, in one whole spin. That functional also gave the harmonic vibrations (by finite differences), the dipoles, the Mayer bond orders and the Hirshfeld charges, whose free atoms are spherical, spin-restricted Hartree–Fock ones.", "energies": "Single points on those structures in def2-TZVPD, with no counterpoise correction. ωB97M-V is the main method, and each molecule has the spin that is lowest in it. Open shells are unrestricted, and so is a singlet saddle, pair's complex or molecule with a partly filled d shell, where ωB97X-D3(BJ) finds that lower. Those states were tested for stability only in that functional, from which the others start. The d⁰ molecules of Cr, Ru and Os were tested too, unless a doubt says otherwise, but are taken as open shells only where all four functionals prefer that by 8 kJ/mol or more, since exact exchange favours it. Other singlet molecules are restricted and untested. r²SCAN has no exact exchange, and usually puts barriers too low. Spin–orbit coupling is left out, but for the levels of free O, OH and halogen atoms, which are from separate first-order PBE0 runs in our DFT code.", "thermal_terms": "Ideal gases at 1 bar, of rigid rotors with unscaled harmonic vibrations, each in one conformer. The entropy of modes under about 100 cm⁻¹ is damped by Grimme's formula. All the methods share these terms.", "rates": "Transition-state theory from the free reactants over each saddle, with Eckart's tunnelling. That is in series with their meeting, as hard spheres 5 Å across, and with the products' parting, by detailed balance with such a meeting (or for a single product, with its falling apart at kT/h). They're forward rates, in the limit of high pressure, with any complex in a steady state. An error of 10 kJ/mol changes one eightfold at 300 °C. The shared entropies' error can be tenfold too, and isn't in the spread."}, "known_errors": ["Against measurements on small molecules, ωB97M-V missed three of our five marks. Its reaction enthalpies are off by 7 kJ/mol on average (8%) in 27 cases with no transition metal, which passed, and by 20 (24%) in 14 with one, which missed. Its 16 rates of abstraction are off threefold on average, which passed. Its 12 other rates are off twentyfold, and their changes between like cases by 106%, which missed. The worst are its only two of transition metals: Ti(NMe2)4 with NH3 is ten million times too slow, for no known reason, and Fe(CO)4 with H2, which changes spin, 20,000 times too fast. Its 20 activation energies are off by 7 kJ/mol (42%), which missed. In that order CCSD(T), which lacks that Ti case, is off by 6%, 16%, elevenfold, eightfold and 21%. Four more cases have no calculated rate. Nearly all the rates are of silanes and germanes, and none is of Mo, W, Ru, Rh or Ir, nor of an exchange between centres, a silylation, an addition to an oxo or a transfer of O.", "In 47 random cases with a rate, most of them small, a separate search from other random starts gave one over ten times higher in 1 (2%), by 300,000 times, and over ten times lower in 2.", "DFT refines only the potential's lowest saddle for a stage, unless that fails. "], "molecules": {"Rh(EtCp)(cod)": {"spin": "singlet", "reacting_bonds": ["C–H 1.10 Å, order 0.93"], "charges_e": ["Rh +0.35", "C -0.08"], "dipole_D": 0.41, "symmetry_number": 1}, "OH": {"spin": "doublet", "dipole_D": 1.75, "symmetry_number": 1}, "Rh(cyclo[CH2CH2CHCHCH2CHCHCH])(EtCp)": {"spin": "doublet", "charges_e": ["Rh +0.35"], "dipole_D": 0.48, "symmetry_number": 1}, "H2O": {"spin": "singlet", "reacting_bonds": ["O–H 0.96 Å, order 1.00"], "dipole_D": 2.05, "symmetry_number": 2}}, "reaction_enthalpy_at_298_K_kJ_mol": {"ωB97M-V": -120.4, "PW6B95-D3(BJ)": -128.5, "PBE0-D3(BJ)": -121.6, "r²SCAN-D4": -127.1, "range": "8.1 kJ/mol, 7% of their mean size", "signs": "agree"}, "of_which_zero_point_kJ_mol": -4.3, "reaction_entropy_at_298_K_J_mol_K": 18.7, "ωB97M-V_reaction_free_energy_at_1_bar_kJ_mol": {"100 °C": -127.4, "200 °C": -129.4, "300 °C": -131.5, "400 °C": -133.6}, "paths": [{"whole_spin": "doublet", "tries": 224, "path": "The lowest found. A lower one may exist.", "stages": [{"saddle_between": "the reactants' complex and the products' complex, by descents on the potential, whose saddle is like this one", "imaginary_mode_cm-1": "1517i", "enthalpy_over_the_free_reactants_at_298_K_kJ_mol": {"ωB97M-V": -4.2, "PW6B95-D3(BJ)": -10.2, "PBE0-D3(BJ)": -4.0, "r²SCAN-D4": -25.7, "range": "21.7 kJ/mol, 197% of their mean size", "signs": "agree"}, "of_which_zero_point_kJ_mol": -4.2, "entropy_at_298_K_J_mol_K": -145.7, "parting": ["C–H 1.34 Å, order 0.55"], "forming": ["O–H 1.27 Å, order 0.42"], "other_bonds_between_the_two": ["Rh–O 2.40 Å, order 0.39"], "charge_on_the_first_reactants_atoms_e": 0.26, "spin_on_them": 0.86, "structure_Å": "Rh 0.00 0.00 0.00; C -3.79 0.20 -1.31; H -3.52 0.69 -0.37; H -4.84 -0.13 -1.25; H -3.73 0.96 -2.11; C -2.87 -0.98 -1.60; H -2.99 -1.75 -0.82; H -3.17 -1.47 -2.54; C -1.41 -0.64 -1.71; C -0.84 0.60 -2.04; H -1.38 1.54 -2.20; C 0.60 0.44 -2.09; H 1.32 1.21 -2.35; C 0.89 -0.94 -1.92; H 1.88 -1.40 -1.89; C -0.32 -1.58 -1.56; H -0.44 -2.64 -1.31; C -0.20 2.05 0.68; H 0.01 2.68 -0.19; C 0.89 1.50 1.34; H 1.87 1.70 0.89; C 0.93 1.02 2.79; H 0.24 1.63 3.39; H 1.93 1.24 3.19; C 0.69 -0.48 2.89; H 0.99 -1.00 3.81; H 1.52 -0.93 1.94; C -0.47 -1.01 2.21; H -0.49 -2.10 2.11; C -1.51 -0.30 1.58; H -2.27 -0.94 1.12; C -2.03 1.04 2.11; H -3.13 0.99 2.12; H -1.73 1.15 3.16; C -1.58 2.24 1.28; H -1.60 3.17 1.88; H -2.28 2.40 0.44; O 1.95 -1.16 0.76; H 2.72 -0.60 0.60"}], "lowest_complexes_found": [{"what": "the reactants' complex", "enthalpy_over_the_free_reactants_at_298_K_kJ_mol": {"ωB97M-V": -71.2, "PW6B95-D3(BJ)": -73.4, "PBE0-D3(BJ)": -61.5, "r²SCAN-D4": -83.2, "range": "21.7 kJ/mol, 30% of their mean size", "signs": "agree"}, "entropy_at_298_K_J_mol_K": -139.1, "parting": ["C–H 1.10 Å, order 0.91"], "forming": ["O–H 2.48 Å, order 0.03"], "other_bonds_between_the_two": ["Rh–O 2.26 Å, order 0.64"], "charge_on_the_first_reactants_atoms_e": 0.35, "spin_on_them": 0.74}]}], "rates": {"°C": [100, 200, 300, 400], "log10_rate_constant_cm3_per_molecule_and_s": {"ωB97M-V": [-13.4, -13.3, -13.2, -13.1], "PW6B95-D3(BJ)": [-12.6, -12.6, -12.7, -12.6], "PBE0-D3(BJ)": [-13.4, -13.3, -13.2, -13.1], "r²SCAN-D4": [-10.4, -10.9, -11.2, -11.4], "range": [3.0, 2.4, 2.0, 1.7]}, "ωB97M-V_log10_chance_per_collision": [-4.2, -4.1, -4.0, -3.9], "ωB97M-V_limited_at_300_°C_by": "a saddle", "ωB97M-V_tunnelling_factor_at_the_highest_saddle": [1.0, 1.0, 1.0, 1.0]}, "run_times": ["search over shapes, conformers and spins, with the learned potential OrbMol-v2, 2 runs (36 to 37 atoms): 218 to 287 s each on 16 vCPUs (AMD EPYC, Intel Xeon).", "ωB97X-D3(BJ) relaxations and vibrations, and single points in four functionals, in PySCF, 2 runs (36 to 37 atoms): 8,662 to 13,464 s each on 16 vCPUs (AMD EPYC, Intel Xeon).", "search over shapes, conformers and spins, with the learned potential OrbMol-v2, 2 runs (2 to 3 atoms): 9 to 13 s each on 4 vCPUs (Intel Xeon).", "ωB97X-D3(BJ) relaxations and vibrations, and single points in four functionals, in PySCF, 2 runs (2 to 3 atoms): 7 to 18 s each on 4 vCPUs (AMD EPYC).", "search for a reaction's path, with the learned potential OrbMol-v2, 2 runs (39 atoms): 2,578 to 3,698 s each on 16 vCPUs (AMD EPYC, Intel Xeon).", "ωB97X-D3(BJ) saddle search and vibrations, and single points in four functionals, in PySCF (39 atoms): 13,097 s on 16 vCPUs (AMD EPYC).", "ωB97X-D3(BJ) relaxation of a complex, its vibrations, and single points in four functionals, in PySCF (39 atoms): 15,859 s on 16 vCPUs (AMD EPYC)."]}